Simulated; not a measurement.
{"formula": "Y6Ru5Pt", "space_group": "Immm", "property": "plasma frequency and Fermi velocity", "method": {"name": "r²SCAN", "program": "The DFT code and BoltzTraP2 26.3.1", "known_error": "In our tests on 28 metals, its plasma frequencies missed the measured ones by 13% in the median and were mostly too high, most of all in the magnets Fe and FeSn, at 1.7 and 2.6 times the measured."}, "notes": ["BoltzTraP2 interpolated the bands from 2800 irreducible k-points. The sums over the Fermi surface are at 300 K, without spin–orbit coupling. The plasma frequency is Drude's, unscreened. All electrons are taken to have one mean free path λ, which isn't calculated. Correlations that make electrons heavier are left out."], "values": {"plasma_frequency_eV": 5.6, "rms_fermi_velocity_1e5_m_per_s": 6.96, "resistivity_times_mean_free_path_1e-16_ohm_m2": 11.2, "lowest_plasma_frequency_eV": 5.11, "highest_plasma_frequency_eV": 6.1, "resistivity_times_mean_free_path_along_best_axis_1e-16_ohm_m2": 9.35, "resistivity_times_mean_free_path_along_worst_axis_1e-16_ohm_m2": 13.4}, "structure": {"cell": {"a": 4.818, "b": 6.811, "c": 14.432}, "sites": [["Y", "4g", 0, 0.2454, 0], ["Y", "8l", 0, 0.2524, 0.3315], ["Ru", "2b", 0, 0.5, 0.5], ["Ru", "4i", 0, 0, 0.166], ["Ru", "4j", 0.5, 0, 0.3333], ["Pt", "2c", 0.5, 0.5, 0]], "relaxed_in": "r²SCAN", "starting_structure": "a guess, made by putting other elements into another crystal's structure, and relaxing or resizing it with learned potentials"}, "ground_state": {"method": "r²SCAN", "program": "dft", "energy_above_hull_meV_per_atom": 20, "magnetic_order": "none"}, "notes_on_the_results": {"notes": ["The plasma frequency is 6.10 eV along b, 5.55 along c and 5.11 along a, with a root mean square of 5.60. On their own k-mesh, these sums have 0.49 states per eV and atom at the Fermi level.", "The resistivity times λ is 9.35 × 10⁻¹⁶ Ω m² along b, 11.7 along c and 13.4 along a, with a harmonic mean of 11.2."]}, "run_times": {"this_property": ["r²SCAN single point with band energies, 11 runs (12 atoms, 192 k-points): from 8 s (bands at 65 k-points) to 84 s (bands at 933 k-points) on 16 vCPUs, summing to 6.6 min.", "BoltzTraP2, band interpolation and Boltzmann transport, 5 runs (12 atoms): from 6 s (9 bands, 65 irreducible k-points) to 52 s (9 bands, 2,800 irreducible k-points) on 4 vCPUs (Intel Xeon), summing to 89 s.", "Together these used 1.9 vCPU-hours."]}}